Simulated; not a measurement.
{"material": "Pm-3m Ba₃SnO(110) on Fddd Sc₂Se₃(001)", "family": "metals on semiconductors and insulators", "design": {"substrate": "Sc2Se3", "film": "Ba3SnO", "fit": 1}, "method": "One abrupt interface between two stoichiometric slabs in vacuum, at 0 K, with the film strained to the substrate. Indices are on the axes of each space group's standard setting. Each crystal was relaxed beforehand in r²SCAN+rVV10 in VASP. The learned potential PET-MAD ranked its faces and endings, and with D3 chose the arrangement, and but for magnetic metals and some other magnets set the film's thinning and inner displacements and each slab's far face, which DFT holds as they are. r²SCAN+rVV10 in our DFT code (PAW, 480 eV, dipole correction) relaxed up to 6 Å on each side of the interface, and the same atoms of each slab alone, for up to three pairs of endings. The values are those of the pair with the highest work of separation less the cost of its two cuts, which is the potential's less what the bare slabs gain in DFT. Band edges are those of the unstrained bulk crystals in HSE06, plus any spin–orbit shift from r²SCAN in VASP, lined up by the atoms' potentials in each slab's middle, and followed to the interface along any field there.", "check_against_measurements": {"summary": "The barriers were compared with published measurements on 249 pairs, whatever face was measured and with a pair's two barriers related by its measured gap, and were 0.45 eV off for electrons and 0.53 for holes (root mean square), with the largest misses on wide gaps. Their differences between two substrates under one metal beat predicting none, though for electrons only narrowly without the gaps of over 5 eV, but those between two metals on one substrate didn't: they were 0.44 eV off against 0.38, though 70% of those measured at 0.2 eV or more had the right sign. The works were compared with those of 62 pairs, mostly from liquid drops on ceramics or glass and then raised by 28% (the median by which the solid metals' calculated surface energies exceed their liquids' measured surface tensions), and were 0.76 J/m² too high on average, most of all on nitrides, SiC and diamond, and their differences were worse than predicting none (1.04 against 0.54 J/m²). The dipole is unchecked. Where two metals' barriers were calculated to differ by 0.65 eV or more, the measured difference was typically a third of that, so a ranking of metals is the calculation's, and may not hold in real contacts. The 25 electron barriers that were calculated at 0.6 eV or less, with 1.5 eV or more for holes, were 0.5 eV too low on average. About a fifth of the library was added after this comparison: most of its magnets, ordered alloys and semimetals, every crystal of over 24 atoms, and those with Pr, Nd or a noble gas. Eleven electron barriers with those metals, seven of them Cr's, were then 0.77 eV off, or 0.43 without Cr on BN, which was 2.2 eV too low. Three more were stopped unfinished.", "properties": {"electron barrier": {"bar": "missed, with an error in a change of substrate of 0.63 eV, against a bar of 0.40 and 1.31 for predicting no change", "least_change_taken_as_resolved": "0.65 eV"}, "hole barrier": {"bar": "missed, with an error in a change of substrate of 0.80 eV, against a bar of 0.40 and 1.71 for predicting no change", "least_change_taken_as_resolved": "0.8 eV"}}, "failed": {"a barrier's change between two metals on one substrate": "an error of 0.44 eV, against a bar of 0.40 and 0.38 for predicting no change", "work of separation": "an error in a change of 1.04 J/m², against a bar of 0.45 and 0.54 for predicting no change"}}, "known_limit": "Against measurements of liquid metals on crystals with a gap, this method's works of separation did worse than predicting no change. They are those of ideal, clean faces, and can be many times the measured ones, above all on diamond, SiC and nitrides. Our DFT code often warns that a k-mesh, which is shifted off Γ, lacks the crystal's symmetry. For 107 bulk crystals with that warning, the HSE06 gaps were within 0.1 eV of VASP's. Its effect on the slabs is untested.", "warnings": ["Nothing tests how far the two crystals would react in time, or whether this interface could be grown. Other faces, endings or oxygen contents can give very different values."], "caution": "Some of these results are doubtful; see the notes after them.", "substrate": {"formula": "Sc2Se3", "space_group": "Fddd", "lattice_lengths_A": [7.689, 10.84, 23.003], "face": "(001)", "cells_in_the_ending": 1, "outer_planes_before_relaxing": "ScSe₂, Sc₂Se₂ at 1.9 Å", "on_the_relaxed_bare_face": "each element's outermost atom lies at a depth of 0.0 Å for Se and 0.3 Å for Sc", "hse06_gap_eV": 1.25, "r2scan_rvv10_gap_without_spin_orbit_coupling_eV": 0.9, "spin_orbit_coupling_included": true, "bare_ionisation_energy_eV": 5.46, "bare_electron_affinity_eV": 4.21}, "film": {"formula": "Ba3SnO", "space_group": "Pm-3m", "lattice_lengths_A": [5.438, 5.438, 5.438], "face": "(110)", "cells_in_the_ending": 1, "outer_planes_before_relaxing": "Ba, BaSnO at 1.9 Å (the cut goes through a plane of Ba₂, and leaves it partly filled, with Ba)", "on_the_relaxed_bare_face": "each element's outermost atom lies at a depth of 0.0 Å for Ba, 1.5 Å for O and 1.7 Å for Sn", "note": "The lattice lengths are the unstrained crystal's, and the bare levels the strained film's.", "bare_work_function_eV": 1.69}, "fit": "2 cells of Ba₃SnO(110) on 2 of Sc₂Se₃(001), with [1-10] along [100], in 83.3 Å² and 110 atoms; the film is strained by +0.0% and −0.3% in the plane and +0.2% along its normal", "values": {"electron_barrier_eV": 0.16, "hole_barrier_eV": 1.09, "work_of_separation_J_per_m2": 1.14, "shortest_distance_across_A": 1.91, "interface_dipole_eV": -2.68}, "standard_errors": {"electron_barrier_eV": 0.2, "hole_barrier_eV": 0.2, "interface_dipole_eV": 0.2}, "definitions": {"electron_barrier_eV": "The substrate's conduction edge less the Fermi level.", "hole_barrier_eV": "The Fermi level less the substrate's valence edge.", "work_of_separation_J_per_m2": "The energy to part the interface into two relaxed slabs, with the film still strained.", "shortest_distance_across_A": "The shortest distance between an atom of the substrate and one of the film.", "interface_dipole_eV": "How far joining raises the film's levels against the substrate's, from where a common vacuum level puts them.", "standard_errors": "Rough allowances for tied endings, a field in a slab, charge in r²SCAN's bands or a semimetal's gap on the k-mesh. They aren't statistical, and leave out the method's own error."}, "search": ["the learned potential PET-MAD, with D3's dispersion, relaxed 32 placings, and has a work of separation of 1.14 J/m² for this one", "Sc₂Se₃ ends, before relaxing and in one cell of its face, in ScSe₂, Sc₂Se₂ at 1.9 Å", "Ba₃SnO ends, before relaxing and in one cell of its face, in Ba, BaSnO at 1.9 Å (the cut goes through a plane of Ba₂, and leaves it partly filled, with Ba)"], "other_endings": [], "bonding": "shortest distance across 1.91 Å (O–Sc, the film's atom first); contacts within 1.17 times their covalent radii and 0.7 Å of both atoms' shortest: O–Sc 1.2 per nm² at 1.91 Å, Ba–Se 13.2 per nm² at 3.16–3.60 Å, Ba–Sc 1.2 per nm² at 3.60 Å", "structure": {"cell_A": [[-4.448, 6.271, 0.0], [-8.842, -6.271, 0.0], [0.0, 0.0, 48.0]], "symbols": "Sc Se Se Sc Se Se Sc Se Se Sc Sc Se Se Sc Se Se Sc Se Se Sc Sc Se Se Sc Se Se Sc Se Se Sc Sc Se Se Sc Se Se Sc Se Se Sc Sc Se Se Sc Se Se Sc Se Se Sc Sc Se Se Sc Se Se Sc Se Se Sc Sc Se Se Sc Se Se Sc Se Se Sc Sc Se Se Sc Se Se Sc Se Se Sc Ba Ba Sn O Ba Ba Ba Sn O Ba Ba Ba Sn O Ba Ba Ba Sn O Ba Ba Ba Sn O Ba Ba Ba Sn O Ba", "substrate_atoms": 80, "positions_from_the_learned_potential_A": [[-11.07, -3.13, 7.64], [-8.99, -1.66, 7.27], [-4.3, 1.65, 7.27], [-7.75, -3.13, 9.13], [-1.09, 1.52, 9.28], [-12.2, -1.52, 9.28], [-9.97, 0.01, 9.14], [-4.42, 1.61, 11.09], [-8.87, -1.61, 11.09], [-2.23, 3.14, 11.18], [-5.55, 3.14, 13.04], [-3.33, 4.67, 13.06], [-9.96, -4.67, 13.06], [-0.0, 0.0, 14.92], [-8.84, -1.58, 14.95], [-4.45, 1.58, 14.95], [-2.22, 3.14, 14.97], [-9.92, -4.72, 16.83], [-3.37, 4.72, 16.83], [-5.55, 3.14, 16.86], [-6.64, -0.0, 18.79], [-4.47, 1.58, 18.81], [-8.82, -1.58, 18.81], [-3.32, 0.0, 20.67], [-3.35, 4.72, 20.7], [-1.1, 1.55, 20.7], [-5.55, 3.14, 20.72], [-8.86, -1.53, 22.58], [-4.43, 1.53, 22.58], [-6.64, -0.0, 22.61], [-3.32, 0.01, 24.39], [-1.1, 1.55, 24.56], [-12.15, -1.53, 24.56], [-11.05, -3.12, 26.38], [-4.53, 1.72, 26.23], [-8.78, -1.68, 26.52], [-13.25, 0.02, 26.43], [-12.11, -1.56, 28.32], [-1.31, 1.42, 28.4], [-3.42, 0.14, 27.82], [-4.42, -3.13, 7.64], [-2.35, -1.66, 7.27], [-10.95, 1.65, 7.27], [-5.55, 3.14, 9.13], [-7.74, 1.52, 9.28], [-5.56, -1.52, 9.28], [-3.32, 0.01, 9.14], [-6.62, -4.67, 11.09], [-6.67, 4.67, 11.09], [-4.42, -3.14, 11.18], [-7.74, -3.14, 13.04], [-5.53, -1.6, 13.06], [-7.76, 1.6, 13.06], [-6.65, 0.0, 14.92], [-6.65, 4.69, 14.95], [-6.64, -4.69, 14.95], [-8.87, 3.14, 14.97], [-7.72, 1.55, 16.83], [-5.57, -1.55, 16.83], [-7.74, -3.14, 16.86], [0.0, 0.0, 18.79], [-6.66, -4.69, 18.81], [-6.63, 4.69, 18.81], [-9.97, 0.0, 20.67], [-5.54, -1.55, 20.7], [-7.75, 1.55, 20.7], [-7.74, -3.14, 20.72], [-2.21, -1.53, 22.58], [-11.08, 1.53, 22.58], [-0.0, -0.0, 22.61], [-9.97, 0.0, 24.5], [-7.79, 1.54, 24.56], [-5.53, -1.56, 24.55], [-4.46, -3.15, 26.41], [-10.99, 1.46, 26.65], [-6.65, 4.67, 26.37], [-6.66, 0.0, 26.4], [-5.32, -1.43, 28.4], [-7.81, 1.53, 28.32], [-9.7, -0.38, 28.66], [-6.01, 3.79, 40.73], [-11.15, -3.02, 39.39], [-8.95, -6.11, 39.06], [-4.82, 2.11, 39.3], [-3.41, 0.13, 37.49], [-5.6, 3.21, 37.1], [-9.01, -6.03, 35.39], [-11.24, -2.89, 35.39], [-2.38, -1.32, 35.39], [-5.68, 3.32, 33.45], [-3.47, 0.21, 33.45], [-2.49, 3.17, 31.04], [-8.99, -5.98, 31.87], [-4.86, 2.16, 31.29], [-6.1, 3.92, 29.74], [-10.43, 0.65, 40.73], [-6.73, 0.12, 39.39], [-4.53, -2.97, 39.06], [-9.24, -1.02, 39.3], [-7.84, -3.01, 37.49], [-10.02, 0.08, 37.1], [-4.59, -2.89, 35.39], [-6.81, 0.24, 35.39], [-6.8, -4.46, 35.39], [-10.18, 0.31, 33.23], [-7.9, -2.91, 33.64], [-6.59, 0.26, 31.04], [-4.64, -2.89, 31.87], [-9.02, -1.33, 30.16], [-7.53, -3.43, 29.49]], "relaxed_positions_A": [[-11.07, -3.13, 7.64], [-8.99, -1.66, 7.27], [-4.3, 1.65, 7.27], [-7.75, -3.13, 9.13], [-1.09, 1.52, 9.28], [-12.2, -1.52, 9.28], [-9.97, 0.01, 9.14], [-4.42, 1.61, 11.09], [-8.87, -1.61, 11.09], [-2.23, 3.14, 11.18], [-5.55, 3.14, 13.04], [-3.33, 4.67, 13.06], [-9.96, -4.67, 13.06], [0.0, 0.0, 14.92], [-8.84, -1.58, 14.95], [-4.45, 1.58, 14.95], [-2.22, 3.14, 14.97], [-9.92, -4.72, 16.83], [-3.37, 4.72, 16.83], [-5.55, 3.14, 16.86], [-6.64, 0.0, 18.79], [-4.47, 1.58, 18.81], [-8.82, -1.58, 18.81], [-3.32, 0.0, 20.67], [-3.35, 4.72, 20.7], [-1.1, 1.55, 20.7], [-5.55, 3.14, 20.72], [-8.86, -1.53, 22.58], [-4.43, 1.53, 22.58], [-6.64, 0.0, 22.61], [-3.32, 0.01, 24.39], [-1.09, 1.54, 24.55], [-12.15, -1.53, 24.56], [-11.04, -3.13, 26.38], [-4.53, 1.72, 26.22], [-8.78, -1.68, 26.54], [-13.24, 0.02, 26.43], [-12.11, -1.57, 28.32], [-1.31, 1.42, 28.41], [-3.43, 0.17, 27.83], [-4.42, -3.13, 7.64], [-2.35, -1.66, 7.27], [-10.95, 1.65, 7.27], [-5.55, 3.14, 9.13], [-7.74, 1.52, 9.28], [-5.56, -1.52, 9.28], [-3.32, 0.01, 9.14], [-6.62, -4.67, 11.09], [-6.67, 4.67, 11.09], [-4.42, -3.14, 11.18], [-7.74, -3.14, 13.04], [-5.53, -1.6, 13.06], [-7.76, 1.6, 13.06], [-6.65, 0.0, 14.92], [-6.65, 4.69, 14.95], [-6.64, -4.69, 14.95], [-8.87, 3.14, 14.97], [-7.72, 1.55, 16.83], [-5.57, -1.55, 16.83], [-7.74, -3.14, 16.86], [0.0, 0.0, 18.79], [-6.66, -4.69, 18.81], [-6.63, 4.69, 18.81], [-9.97, 0.0, 20.67], [-5.54, -1.55, 20.7], [-7.75, 1.55, 20.7], [-7.74, -3.14, 20.72], [-2.21, -1.53, 22.58], [-11.08, 1.53, 22.58], [0.0, 0.0, 22.61], [-9.96, -0.0, 24.52], [-7.78, 1.54, 24.56], [-5.53, -1.56, 24.54], [-4.45, -3.16, 26.4], [-10.99, 1.45, 26.65], [-6.66, 4.7, 26.37], [-6.65, -0.01, 26.42], [-5.31, -1.43, 28.41], [-7.8, 1.53, 28.32], [-9.7, -0.38, 28.66], [-6.02, 3.8, 40.7], [-11.16, -3.01, 39.36], [-8.96, -6.1, 39.03], [-4.82, 2.12, 39.26], [-3.42, 0.14, 37.46], [-5.61, 3.23, 37.07], [-9.02, -6.02, 35.36], [-11.24, -2.88, 35.36], [-2.39, -1.31, 35.36], [-5.7, 3.36, 33.41], [-3.49, 0.24, 33.46], [-2.49, 3.18, 31.04], [-9.0, -5.95, 31.87], [-4.87, 2.19, 31.25], [-6.1, 3.93, 29.71], [-10.44, 0.66, 40.7], [-6.73, 0.13, 39.36], [-4.54, -2.96, 39.03], [-9.24, -1.01, 39.26], [-7.84, -3.0, 37.46], [-10.03, 0.09, 37.07], [-4.6, -2.88, 35.36], [-6.82, 0.26, 35.36], [-6.81, -4.45, 35.36], [-10.18, 0.3, 33.17], [-7.9, -2.91, 33.61], [-6.59, 0.27, 31.03], [-4.66, -2.87, 31.88], [-9.05, -1.29, 30.2], [-7.55, -3.4, 29.45]], "largest_force_eV_per_A": 0.032}, "notes_on_the_results": {"warnings": ["The Fermi level has reached r²SCAN's own conduction band, whose carriers hold it back, so the barriers are less sure. The edges are read just behind the relaxed atoms.", "Ba₃SnO has few states at its Fermi level, which its faces, strain or doping can therefore move, and it's calculated without spin–orbit coupling. On this k-mesh its slab shows a gap of 0.22 eV, within which that level is unsure, and the standard errors allow half of it.", "The joined cell has rearranged, moving an atom of Ba in Ba₃SnO by 3.2 Å, and another search could end elsewhere.", "Alone, the slab of Ba₃SnO has rearranged, moving an atom of Ba by 3.3 Å, much as in the joined cell. Its bare levels are that slab's, and the work is measured against it."]}, "run_times": ["structure search with the learned potential PET-MAD and D3 (110 atoms): 124 s on 16 vCPUs (Intel Xeon).", "r²SCAN+rVV10 potentials and edges of a bulk crystal in our DFT code (20 atoms): 9 s on 16 vCPUs (AMD EPYC).", "HSE06 band edges of a bulk crystal in our DFT code (20 atoms): 35 s on 60 vCPUs (AMD EPYC).", "r²SCAN+rVV10 relaxation of a slab in our DFT code, 2 runs (80 to 110 atoms): 77 to 197 s each on 16 vCPUs (Intel Xeon).", "r²SCAN+rVV10 single point of a slab in our DFT code, 2 runs (80 to 110 atoms): 113 to 587 s each on 60 vCPUs (Intel Xeon).", "r²SCAN+rVV10 relaxation of a slab in our DFT code (30 atoms): 98 s on 16 vCPUs (Intel Xeon).", "r²SCAN+rVV10 single point of a slab in our DFT code (30 atoms): 475 s on 16 vCPUs (Intel Xeon)."]}